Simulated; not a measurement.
{"formula": "BaGa2Si2", "space_group": "Pnma", "property": "Bader charges", "method": {"name": "r²SCAN, with Bader's analysis of the density", "program": "our DFT code", "known_error": "In our tests on over 100 crystals, our DFT code's and VASP's mean charges of an element differed by 0.01 e in the median, and by about 0.3 e at most, in perchlorates, where our DFT code's match a calculation with all the electrons."}, "notes": ["A Bader charge is not an oxidation state: in a salt it's usually smaller, and in an alloy it also counts how the atoms share the space.", "Our own script averages the atoms' charges, and gives any maximum of the density on a bond between two like atoms of a non-metal or metalloid to those atoms.", "Electrons between the atoms, as in an electride, count as an atom's unless the density has a maximum there."], "structure": {"cell": {"a": 9.992, "b": 4.26, "c": 10.722}, "sites": [["Ba", "4c", 0.2485, 0.25, 0.1676], ["Ga", "4c", 0.0379, 0.25, 0.8679], ["Ga", "4c", 0.1157, 0.25, 0.4493], ["Si", "4c", 0.3696, 0.25, 0.4535], ["Si", "4c", 0.4722, 0.25, 0.8551]], "relaxed_in": "r²SCAN", "starting_structure": "a guess, made by putting other elements into another crystal's structure, and relaxing or resizing it with learned potentials"}, "values": {"mean_charges_e": {"Ba": 1.29, "Ga": 0.01, "Si": -0.66}, "mean_basin_volumes_Å3": {"Ba": 26.4, "Ga": 19.4, "Si": 24.5}}, "ground_state": {"method": "r²SCAN", "program": "our DFT code", "energy_above_hull_meV_per_atom": 7, "magnetic_order": "none"}, "run_times": {"this_property": ["Our DFT code, r²SCAN single point with Bader charges (20 atoms, 216 k-points): 23 s on 16 vCPUs (Intel Xeon)."]}}